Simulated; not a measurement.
{"property": "wetting of a surface by a metal: the energies of its first pseudomorphic layers", "metal": "V", "substrate": "monolayer MoS₂", "series": ["Whole layers on monolayer MoS₂, by the metal", "Whole layers of V, by the substrate"], "slab": "It's one free-standing layer. Its cell has 3 atoms.", "method": "Plane-wave PAW DFT, with a dipole correction, a 15×15 k-mesh and 0.15 eV of Gaussian smearing, from which the energies are extrapolated to none. r²SCAN+rVV10 (cutoff 450 eV) chose the structures. PBEsol (420 eV) and rev-vdW-DF2 (420 eV) relaxed those again wherever they give a value, with no wider search. Each of these has its own lattice constant. In the DFT code each final energy had a search for lower electronic states with collinear spins, which doesn't try every magnetic order. There is no spin–orbit, zero-point or thermal term, and no vibrations were calculated. The free atom is in each method's lowest state, which needn't be the real atom's.", "search": "Each layer has one atom in the face's smallest cell. It was relaxed from several symmetric places on each of the lowest stacks so far. Each method then relaxed the best again from a shifted start with no symmetry, while the other places may be saddles. Structures in which the metal tears the sheet weren't searched for, and can lie lower. The face's smallest cell allows nothing with a longer period, such as a slightly denser or looser layer, a dislocation, a ripple, or an alloy or antiferromagnetic order within a layer, any of which could lie lower. The clean face is unreconstructed too, which favours wetting where the real one reconstructs.", "definitions": "A layer's energy is the best stack's with it less the best without it, for each atom, over the unstrained bulk metal. If the first is negative, a whole layer is lower than large islands on this bare surface, so the metal wets it in equilibrium. If it's positive, this pseudomorphic layer alone doesn't wet.", "known_errors": "This method missed our own mark against measurements. In r²SCAN+rVV10 the first layer's sign gave the observed growth in 29 of 35 pairs, and wrongly said 'wets' in 1 and 'does not wet' in 5, while guessing that metals alone are wetted gets 29. Most of the latter misses are cobalt's. Real growth needn't be in equilibrium, and no nitride or carbide was among those pairs. On twelve of their own faces, metals' layers, which should be zero, were within 0.04 eV of it (about 1% of their cohesive energies). The smallest cell can hold a layer that isn't stable. ", "doubts": ["Some of these results are doubtful; see the notes after them."], "layers'_energies_over_the_bulk_metal_eV": {"layer 1": {"r²SCAN+rVV10": 1.49, "PBEsol": 1.48, "rev-vdW-DF2": 1.57}, "layer 2": {"r²SCAN+rVV10": 0.05, "PBEsol": 0.39, "rev-vdW-DF2": 0.28}, "layer 3": {"r²SCAN+rVV10": 0.46, "PBEsol": 0.45, "rev-vdW-DF2": 0.46}}, "agreement_on_the_sign": {"layer 1": "all 3 methods agree", "layer 2": "all 3 methods agree", "layer 3": "all 3 methods agree"}, "first_layer's_change_of_the_surface_energy_J_per_m2": {"r²SCAN+rVV10": 2.74, "PBEsol": 2.77, "rev-vdW-DF2": 2.88}, "first_layer's_binding_against_free_atoms_eV": {"r²SCAN+rVV10": 3.42, "PBEsol": 4.5, "rev-vdW-DF2": 4.0}, "free_atom's_unpaired_electrons": {"r²SCAN+rVV10": 5.0, "PBEsol": 5.0, "rev-vdW-DF2": 5.0}, "bulk_metal_cohesive_energy_eV": {"r²SCAN+rVV10": 4.91, "PBEsol": 5.97, "rev-vdW-DF2": 5.56}, "in_r²SCAN+rVV10": {"surface_cell_ang": [[3.172, 0.0], [1.586, 2.747]], "bulk_metal": "bcc, with a = 2.975 Å", "principal_strains_of_the_layers_percent": {"against its own bcc (110)": [30.6, 6.6], "against fcc (111) at the same volume per atom": [19.7, 19.7]}, "clean_slab": {"highest_filled_and_lowest_empty_level_on_the_mesh_from_the_vacuum_eV": [-6.16, -4.39]}, "with 1 layer": {"neighbours_beneath_from_the_first_layer_up": ["3 S at 2.30 Å, and straight above Mo at a depth of 3.05 Å"], "top_layer's_other_places_over_this_one_eV": {"3 S at 2.47 Å": 0.45, "1 S at 2.38 Å, and straight above S at a depth of 2.38 Å": 0.46}, "bader_charges_from_the_first_layer_up_e": [0.74], "Hirshfeld_moments_from_the_first_layer_up_muB": [2.21], "top_layer's_d_band_centre_within_-10_to_8_eV_of_the_Fermi_level_eV": 0.34, "work_function_eV": 3.87, "atoms_ang": ["S 1.586 0.916 1.976", "Mo 0.000 0.000 3.509", "S 1.586 0.916 5.171", "V 4.759 2.747 6.560"]}, "with 2 layers": {"neighbours_beneath_from_the_first_layer_up": ["3 S at 2.38 Å, and straight above Mo at a depth of 3.17 Å", "3 V at 2.57 Å"], "bader_charges_from_the_first_layer_up_e": [0.5, 0.08], "Hirshfeld_moments_from_the_first_layer_up_muB": [1.19, -2.64], "top_layer's_d_band_centre_within_-10_to_8_eV_of_the_Fermi_level_eV": 0.8, "work_function_eV": 3.47, "atoms_ang": ["S 1.586 0.916 1.942", "Mo 0.000 0.000 3.480", "S 1.586 0.916 5.134", "V 4.759 2.747 6.647", "V 7.931 4.579 8.454"]}, "with 3 layers": {"neighbours_beneath_from_the_first_layer_up": ["3 S at 2.34 Å, and straight above Mo at a depth of 3.10 Å", "3 V at 2.61 Å", "3 V at 2.50 Å, and straight above V at a depth of 3.56 Å"], "bader_charges_from_the_first_layer_up_e": [0.65, -0.09, 0.06], "Hirshfeld_moments_from_the_first_layer_up_muB": [0.92, -1.35, 2.18], "top_layer's_d_band_centre_within_-10_to_8_eV_of_the_Fermi_level_eV": 0.9, "work_function_eV": 3.41, "atoms_ang": ["S 1.586 0.916 1.984", "Mo 0.000 0.000 3.523", "S 1.586 0.916 5.172", "V 4.759 2.747 6.628", "V 7.931 4.579 8.493", "V 9.517 5.495 10.192"]}}, "notes_on_the_results": {"doubts": ["The program questioned the state or energy of the free atom in PBEsol (fractionally_occupied_shell) and the free atom in rev-vdW-DF2 (fractionally_occupied_shell)."]}, "run_times": ["r²SCAN+rVV10 scan of a sheet's lattice constant in the DFT code (3 atoms): 13 s on 8 vCPUs (AMD EPYC).", "r²SCAN+rVV10 relaxation of a clean slab (3 atoms): 16 s on 16 vCPUs (AMD EPYC).", "r²SCAN+rVV10 relaxation of whole layers, with the search for lower states, in the DFT code, 31 runs (4 to 6 atoms): 53 to 1,313 s each on 8 vCPUs (AMD EPYC, Intel Xeon).", "r²SCAN+rVV10 relaxation of whole layers from a shifted start, with no symmetry, in the DFT code, 3 runs (4 to 6 atoms): 45 to 60 s each on 8 vCPUs (AMD EPYC).", "PBEsol scan of a sheet's lattice constant in the DFT code (3 atoms): 12 s on 8 vCPUs (AMD EPYC).", "PBEsol relaxation of a clean slab (3 atoms): 4 s on 16 vCPUs (AMD EPYC).", "PBEsol relaxation of whole layers, with the search for lower states, in the DFT code, 3 runs (4 to 6 atoms): 33 to 52 s each on 8 vCPUs (AMD EPYC).", "PBEsol relaxation of whole layers from a shifted start, with no symmetry, in the DFT code, 3 runs (4 to 6 atoms): 17 to 47 s each on 8 vCPUs (AMD EPYC).", "rev-vdW-DF2 scan of a sheet's lattice constant in the DFT code (3 atoms): 16 s on 8 vCPUs (AMD EPYC).", "rev-vdW-DF2 relaxation of a clean slab (3 atoms): 4 s on 16 vCPUs (AMD EPYC).", "rev-vdW-DF2 relaxation of whole layers, with the search for lower states, in the DFT code, 3 runs (4 to 6 atoms): 35 to 65 s each on 8 vCPUs (AMD EPYC).", "rev-vdW-DF2 relaxation of whole layers from a shifted start, with no symmetry, in the DFT code, 3 runs (4 to 6 atoms): 23 to 55 s each on 8 vCPUs (AMD EPYC).", "r²SCAN+rVV10 single point of a clean slab, with the search for lower states, in the DFT code (3 atoms): 15 s on 16 vCPUs (AMD EPYC).", "r²SCAN+rVV10 states of a free atom in the DFT code (1 atoms): 68 s on 8 vCPUs (AMD EPYC).", "r²SCAN+rVV10 relaxation of a bulk metal in the DFT code (1 atoms): 10 s on 8 vCPUs (AMD EPYC).", "PBEsol single point of a clean slab, with the search for lower states, in the DFT code (3 atoms): 12 s on 16 vCPUs (AMD EPYC).", "PBEsol states of a free atom in the DFT code (1 atoms): 22 s on 8 vCPUs (AMD EPYC).", "PBEsol relaxation of a bulk metal in the DFT code (1 atoms): 11 s on 8 vCPUs (AMD EPYC).", "rev-vdW-DF2 single point of a clean slab, with the search for lower states, in the DFT code (3 atoms): 10 s on 16 vCPUs (AMD EPYC).", "rev-vdW-DF2 states of a free atom in the DFT code (1 atoms): 48 s on 8 vCPUs (AMD EPYC).", "rev-vdW-DF2 relaxation of a bulk metal in the DFT code (1 atoms): 11 s on 8 vCPUs (AMD EPYC)."]}